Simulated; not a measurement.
{"material": "P4₂/mnm MgH₂(100) on Fm-3m CaF₂(110)", "family": "junctions of semiconductors and insulators", "design": {"substrate": "CaF2", "film": "MgH2", "fit": 1}, "method": "One abrupt interface between two stoichiometric slabs in vacuum, at 0 K, with the film strained to the substrate. Indices are on the axes of each space group's standard setting. Each crystal was relaxed beforehand in r²SCAN+rVV10 in VASP. The learned potential PET-MAD ranked its faces and endings, and with D3 chose the arrangement, and but for magnetic metals and some other magnets set the film's thinning and inner displacements and each slab's far face, which DFT holds as they are. r²SCAN+rVV10 in our DFT code (PAW, 480 eV, dipole correction) relaxed up to 6 Å on each side of the interface, and the same atoms of each slab alone, for up to three pairs of endings. The values are those of the pair with the highest work of separation less the cost of its two cuts, which is the potential's less what the bare slabs gain in DFT. Band edges are those of the unstrained bulk crystals in HSE06, plus any spin–orbit shift from r²SCAN in VASP, lined up by the atoms' potentials in each slab's middle, and followed to the interface along any field there.", "check_against_measurements": {"summary": "The valence offsets were compared with published measurements on 103 pairs, whatever face was measured, and the conduction offsets on 40, many of them derived from measured gaps. They were 0.91 and 0.93 eV off (root mean square). Half of the valence offsets were within 0.38 eV, but 19 missed by over 1 eV, and the worst by 3.9 eV. Sorted afterwards, those with a face that is said to be made neutral by a partly filled plane, or with a warning of a field, did no better than predicting no change, and those with a gap of over 6 eV were about 1.2 eV off. The work and the dipole are unchecked. About a fifth of the library was added after this comparison: most of its magnets, ordered alloys and semimetals, every crystal of over 24 atoms, and those with Pr, Nd or a noble gas.", "properties": {"valence offset": {"bar": "missed, with a mean error in a change of 0.92 eV, against a bar of 0.35 and 1.76 for predicting no change", "least_change_taken_as_resolved": "0.95 eV"}, "conduction offset": {"bar": "missed, with a mean error in a change of 0.70 eV, against a bar of 0.35 and 1.42 for predicting no change", "least_change_taken_as_resolved": "0.95 eV"}}}, "known_limit": "Our DFT code often warns that a k-mesh, which is shifted off Γ, lacks the crystal's symmetry. For 107 bulk crystals with that warning, the HSE06 gaps were within 0.1 eV of VASP's. Its effect on the slabs is untested.", "warnings": ["Nothing tests how far the two crystals would react in time, or whether this interface could be grown. Other faces, endings or oxygen contents can give very different values."], "caution": "Some of these results are doubtful; see the notes after them.", "substrate": {"formula": "CaF2", "space_group": "Fm-3m", "lattice_lengths_A": [5.427, 5.427, 5.427], "face": "(110)", "cells_in_the_ending": 1, "outer_planes_before_relaxing": "CaF₂, CaF₂ at 1.9 Å", "on_the_relaxed_bare_face": "each element's outermost atom lies at a depth of 0.0 Å for F and 0.2 Å for Ca", "hse06_gap_eV": 9.49, "r2scan_rvv10_gap_without_spin_orbit_coupling_eV": 7.94, "spin_orbit_coupling_included": false, "bare_ionisation_energy_eV": 8.77, "bare_electron_affinity_eV": -0.72}, "film": {"formula": "MgH2", "space_group": "P4_2/mnm", "lattice_lengths_A": [4.468, 4.468, 2.988], "face": "(100)", "cells_in_the_ending": 1, "outer_planes_before_relaxing": "H, Mg at 0.9 Å, H at 1.7 Å, H at 2.2 Å", "on_the_relaxed_bare_face": "each element's outermost atom lies at a depth of 0.0 Å for H and 1.0 Å for Mg", "note": "The lattice lengths are the unstrained crystal's, and the bare levels the strained film's.", "hse06_gap_eV": 4.88, "r2scan_rvv10_gap_without_spin_orbit_coupling_eV": 4.37, "spin_orbit_coupling_included": false, "bare_ionisation_energy_eV": 7.15, "bare_electron_affinity_eV": 2.27}, "fit": "3 cells of MgH₂(100) on 2 of CaF₂(110), with [01-1] along [001], in 41.6 Å² and 141 atoms; the film is strained by +4.9% and −0.8% in the plane and −1.7% along its normal", "values": {"valence_offset_eV": 4.07, "conduction_offset_eV": -0.54, "work_of_separation_J_per_m2": 0.58, "shortest_distance_across_A": 1.98, "interface_dipole_eV": 2.45, "alignment": "straddling (type I), with the lower conduction edge in MgH₂ and the higher valence edge in MgH₂"}, "standard_errors": {}, "definitions": {"valence_offset_eV": "The film's valence edge less the substrate's.", "conduction_offset_eV": "The film's conduction edge less the substrate's.", "work_of_separation_J_per_m2": "The energy to part the interface into two relaxed slabs, with the film still strained.", "shortest_distance_across_A": "The shortest distance between an atom of the substrate and one of the film.", "interface_dipole_eV": "How far joining raises the film's levels against the substrate's, from where a common vacuum level puts them."}, "search": ["the learned potential PET-MAD, with D3's dispersion, relaxed 32 placings, and has a work of separation of 0.82 J/m² for this one", "CaF₂ ends, before relaxing and in one cell of its face, in CaF₂, CaF₂ at 1.9 Å", "MgH₂ ends, before relaxing and in one cell of its face, in H, Mg at 0.9 Å, H at 1.7 Å, H at 2.2 Å"], "other_endings": [], "bonding": "shortest distance across 1.98 Å (Mg–F, the film's atom first); contacts within 1.17 times their covalent radii and 0.7 Å of both atoms' shortest: Mg–F 4.8 per nm² at 1.98–2.00 Å, H–Ca 4.8 per nm² at 2.18–2.28 Å", "structure": {"cell_A": [[0.0, 5.427, 0.0], [-7.675, 0.0, 0.0], [0.0, 0.0, 51.84]], "symbols": "Ca F F Ca F F Ca F F Ca F F Ca F F Ca F F Ca F F Ca F F Ca F F Ca F F Ca F F Ca F F Ca F F Ca F F Ca F F Ca F F Ca F F Ca F F Ca F F Ca F F H Mg H H Mg H H Mg H H Mg H H Mg H H Mg H H Mg H H Mg H H Mg H H Mg H H Mg H H Mg H H Mg H H Mg H H Mg H H Mg H H Mg H H Mg H H Mg H H Mg H H Mg H H Mg H H Mg H H Mg H H Mg H H Mg H H Mg H", "substrate_atoms": 60, "positions_from_the_learned_potential_A": [[-1.92, 2.71, 6.98], [-3.83, 4.0, 6.8], [-3.83, 1.43, 6.79], [-3.84, 5.43, 8.65], [-1.92, 1.35, 8.75], [-1.92, 4.08, 8.75], [-1.92, 2.71, 10.67], [-3.84, 4.07, 10.64], [-3.84, 1.35, 10.64], [-3.84, 0.0, 12.57], [-1.92, 1.36, 12.57], [-1.92, 4.07, 12.57], [-1.92, 2.71, 14.48], [-3.84, 4.07, 14.48], [-3.84, 1.36, 14.48], [-3.84, 0.0, 16.4], [-1.92, 1.36, 16.4], [-1.92, 4.07, 16.4], [-1.92, 2.71, 18.32], [-3.84, 4.07, 18.32], [-3.84, 1.36, 18.32], [-3.83, 5.41, 20.19], [-1.94, 1.34, 20.35], [-1.88, 4.05, 20.28], [-1.97, 2.68, 22.23], [-3.86, 4.08, 22.06], [-3.97, 1.32, 22.36], [-3.83, 5.4, 24.16], [-1.9, 1.4, 24.16], [-2.1, 4.06, 24.01], [-5.75, 2.71, 6.98], [-7.67, 4.0, 6.8], [-7.67, 1.43, 6.79], [-7.67, 5.43, 8.65], [-5.75, 1.35, 8.75], [-5.75, 4.08, 8.75], [-5.76, 2.71, 10.67], [-7.67, 4.07, 10.64], [-7.67, 1.35, 10.64], [0.0, 0.0, 12.57], [-5.76, 1.36, 12.57], [-5.76, 4.07, 12.57], [-5.76, 2.71, 14.48], [0.0, 4.07, 14.48], [-7.67, 1.36, 14.48], [-7.67, 0.0, 16.4], [-5.76, 1.36, 16.4], [-5.76, 4.07, 16.4], [-5.76, 2.71, 18.32], [-7.67, 4.07, 18.32], [0.0, 1.36, 18.32], [-0.01, 5.42, 20.21], [-5.74, 1.36, 20.26], [-5.79, 4.09, 20.23], [-5.73, 2.74, 22.07], [-7.64, 3.98, 22.22], [-7.55, 1.28, 22.29], [-0.25, 5.26, 24.05], [-6.23, 0.91, 25.1], [-5.23, 3.59, 24.2], [-0.33, 1.28, 45.05], [-7.04, 5.37, 44.11], [-6.38, 3.58, 43.27], [-6.36, 0.9, 42.65], [-7.11, 2.56, 41.86], [-5.33, 2.35, 41.0], [-0.21, 1.46, 40.5], [-7.11, 5.27, 39.67], [-6.33, 3.67, 38.83], [-6.33, 0.96, 38.33], [-7.11, 2.56, 37.48], [-5.33, 2.35, 36.63], [-0.21, 1.45, 36.13], [-7.11, 5.27, 35.28], [-6.33, 3.67, 34.43], [-6.33, 0.96, 33.94], [-7.11, 2.56, 33.09], [-5.33, 2.35, 32.23], [-0.21, 1.45, 31.74], [-7.14, 5.25, 30.84], [-6.29, 3.62, 30.14], [-6.31, 0.92, 29.53], [-7.11, 2.6, 28.79], [-5.4, 2.35, 27.77], [-0.13, 1.63, 27.4], [-7.07, 5.33, 26.91], [-7.09, 3.71, 25.82], [-2.89, 3.09, 45.05], [-1.92, 1.75, 44.11], [-1.27, 5.39, 43.27], [-1.24, 2.71, 42.65], [-1.99, 4.37, 41.86], [-0.22, 4.16, 41.0], [-2.77, 3.27, 40.5], [-1.99, 1.65, 39.67], [-1.21, 0.05, 38.83], [-1.21, 2.76, 38.33], [-1.99, 4.37, 37.48], [-0.22, 4.16, 36.63], [-2.77, 3.26, 36.13], [-1.99, 1.65, 35.28], [-1.21, 0.05, 34.43], [-1.21, 2.76, 33.94], [-1.99, 4.37, 33.09], [-0.22, 4.16, 32.23], [-2.77, 3.26, 31.74], [-2.01, 1.63, 30.85], [-1.27, 0.03, 30.09], [-1.23, 2.79, 29.6], [-2.01, 4.37, 28.61], [-0.11, 4.33, 28.26], [-2.43, 3.34, 27.12], [-1.99, 1.7, 26.42], [-1.09, 0.09, 26.05], [-5.45, 4.9, 45.05], [-4.48, 3.56, 44.11], [-3.83, 1.77, 43.27], [-3.8, 4.52, 42.65], [-4.55, 0.75, 41.86], [-2.78, 0.54, 41.0], [-5.33, 5.08, 40.5], [-4.55, 3.46, 39.67], [-3.77, 1.86, 38.83], [-3.77, 4.57, 38.33], [-4.55, 0.75, 37.48], [-2.77, 0.54, 36.63], [-5.33, 5.07, 36.13], [-4.55, 3.46, 35.28], [-3.77, 1.86, 34.43], [-3.77, 4.57, 33.94], [-4.55, 0.75, 33.09], [-2.77, 0.54, 32.23], [-5.33, 5.07, 31.74], [-4.53, 3.47, 30.88], [-3.81, 1.85, 30.04], [-3.76, 4.56, 29.53], [-4.5, 0.76, 28.59], [-2.69, 0.67, 27.93], [-5.27, 5.06, 27.29], [-5.53, 2.61, 25.89], [-3.85, 1.61, 25.75]], "relaxed_positions_A": [[-1.92, 2.71, 6.98], [-3.83, 4.0, 6.8], [-3.83, 1.43, 6.79], [-3.84, 5.43, 8.65], [-1.92, 1.35, 8.75], [-1.92, 4.08, 8.75], [-1.92, 2.71, 10.67], [-3.84, 4.07, 10.64], [-3.84, 1.35, 10.64], [-3.84, 0.0, 12.57], [-1.92, 1.36, 12.57], [-1.92, 4.07, 12.57], [-1.92, 2.71, 14.48], [-3.84, 4.07, 14.48], [-3.84, 1.36, 14.48], [-3.84, 0.0, 16.4], [-1.92, 1.36, 16.4], [-1.92, 4.07, 16.4], [-1.92, 2.71, 18.32], [-3.84, 4.07, 18.32], [-3.84, 1.36, 18.32], [-3.84, 5.41, 20.23], [-1.95, 1.35, 20.28], [-1.87, 4.06, 20.23], [-1.96, 2.68, 22.18], [-3.85, 3.99, 21.98], [-4.0, 1.24, 22.27], [-3.79, 5.44, 24.19], [-1.91, 1.33, 23.95], [-2.07, 4.06, 23.94], [-5.75, 2.71, 6.98], [-7.67, 4.0, 6.8], [-7.67, 1.43, 6.79], [-7.67, 5.43, 8.65], [-5.75, 1.35, 8.75], [-5.75, 4.08, 8.75], [-5.76, 2.71, 10.67], [-7.67, 4.07, 10.64], [-7.67, 1.35, 10.64], [0.0, 0.0, 12.57], [-5.76, 1.36, 12.57], [-5.76, 4.07, 12.57], [-5.76, 2.71, 14.48], [0.0, 4.07, 14.48], [-7.67, 1.36, 14.48], [-7.67, 0.0, 16.4], [-5.76, 1.36, 16.4], [-5.76, 4.07, 16.4], [-5.76, 2.71, 18.32], [-7.67, 4.07, 18.32], [0.0, 1.36, 18.32], [0.0, 5.42, 20.23], [-5.74, 1.36, 20.21], [-5.79, 4.07, 20.21], [-5.73, 2.71, 22.1], [-7.63, 3.99, 22.17], [-7.56, 1.28, 22.17], [-0.22, 5.28, 24.0], [-6.11, 1.05, 24.76], [-5.2, 3.64, 24.18], [-0.36, 1.29, 45.15], [-7.07, 5.38, 44.21], [-6.42, 3.59, 43.37], [-6.39, 0.91, 42.75], [-7.14, 2.57, 41.96], [-5.37, 2.36, 41.1], [-0.24, 1.47, 40.6], [-7.14, 5.28, 39.77], [-6.36, 3.68, 38.93], [-6.36, 0.97, 38.43], [-7.14, 2.57, 37.58], [-5.36, 2.36, 36.72], [-0.24, 1.46, 36.23], [-7.14, 5.28, 35.38], [-6.36, 3.68, 34.53], [-6.36, 0.97, 34.04], [-7.14, 2.57, 33.19], [-5.36, 2.36, 32.33], [-0.24, 1.46, 31.84], [-7.15, 5.28, 30.98], [-6.33, 3.65, 30.2], [-6.35, 0.92, 29.55], [-7.13, 2.59, 28.87], [-5.41, 2.44, 27.76], [-0.12, 1.66, 27.4], [-7.17, 5.29, 26.97], [-7.08, 3.79, 25.75], [-2.92, 3.1, 45.15], [-1.95, 1.76, 44.21], [-1.3, 5.4, 43.37], [-1.27, 2.72, 42.75], [-2.02, 4.38, 41.96], [-0.25, 4.17, 41.1], [-2.8, 3.28, 40.6], [-2.02, 1.66, 39.77], [-1.24, 0.06, 38.93], [-1.24, 2.77, 38.43], [-2.02, 4.38, 37.58], [-0.25, 4.17, 36.72], [-2.8, 3.27, 36.23], [-2.02, 1.66, 35.38], [-1.24, 0.06, 34.53], [-1.24, 2.77, 34.04], [-2.02, 4.38, 33.19], [-0.25, 4.17, 32.33], [-2.8, 3.27, 31.84], [-2.04, 1.65, 30.98], [-1.28, 0.03, 30.17], [-1.26, 2.75, 29.66], [-2.06, 4.35, 28.78], [-0.18, 4.28, 28.28], [-2.43, 3.41, 27.21], [-2.02, 1.73, 26.59], [-1.09, 0.18, 25.97], [-5.48, 4.91, 45.15], [-4.51, 3.57, 44.21], [-3.86, 1.78, 43.37], [-3.83, 4.53, 42.75], [-4.58, 0.76, 41.96], [-2.81, 0.55, 41.1], [-5.36, 5.09, 40.6], [-4.58, 3.47, 39.77], [-3.8, 1.87, 38.93], [-3.8, 4.58, 38.43], [-4.58, 0.76, 37.58], [-2.8, 0.55, 36.72], [-5.36, 5.08, 36.23], [-4.58, 3.47, 35.38], [-3.8, 1.87, 34.53], [-3.8, 4.58, 34.04], [-4.58, 0.76, 33.19], [-2.8, 0.55, 32.33], [-5.36, 5.08, 31.84], [-4.57, 3.49, 30.99], [-3.82, 1.88, 30.09], [-3.84, 4.57, 29.57], [-4.55, 0.79, 28.66], [-2.73, 0.64, 27.98], [-5.32, 5.28, 27.19], [-5.52, 2.62, 25.84], [-3.77, 1.71, 25.72]], "largest_force_eV_per_A": 0.069}, "notes_on_the_results": {"warnings": ["The joined cell has rearranged, moving an atom of Mg in MgH₂ by 1.5 Å, and another search could end elsewhere."]}, "run_times": ["structure search with the learned potential PET-MAD and D3 (141 atoms): 449 s on 16 vCPUs (AMD EPYC).", "r²SCAN+rVV10 potentials and edges of a bulk crystal in our DFT code, 2 runs (3 to 6 atoms): 4 to 9 s each on 16 vCPUs (AMD EPYC, Intel Xeon).", "HSE06 band edges of a bulk crystal in our DFT code, 2 runs (3 to 6 atoms): 4 to 5 s each on 16 vCPUs (AMD EPYC, Intel Xeon).", "r²SCAN+rVV10 relaxation of a slab in our DFT code, 3 runs (60 to 141 atoms): 19 to 511 s each on 16 vCPUs (AMD EPYC, Intel Xeon).", "r²SCAN+rVV10 single point of a slab in our DFT code, 3 runs (60 to 141 atoms): 35 to 99 s each on 16 vCPUs (AMD EPYC, Intel Xeon)."]}